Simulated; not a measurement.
{"series": "Selective deposition: Ru(tmm)(CO)₃ [tricarbonyl(trimethylenemethane)ruthenium] on a layer of hexyne [3-hexyne] on each surface", "what_changes": "the surface", "about": "These values are gathered from the members' own records, and the series may have further members that aren't given here. A pair of members is compared in the methods that have both. The methods disagree on it if two put it in opposite orders, each by more than any stated margin, and it's otherwise too close to tell if one is within that margin. Signs are counted likewise. A percentage is null where the mean size is within the margin. Agreement between methods doesn't show that they're right.", "quantities": [{"quantity": "the whole precursor's adsorption energy on the full layer, in eV", "methods_and_checks": ["Plane-wave PAW DFT on slabs in the DFT code. Learned potentials proposed the structures, r²SCAN+rVV10 converged them, and any other method is a single point on those. Energies have no zero-point terms. Each member has the fastest of its searched reactions, by transition-state theory at 250 °C and 10 Pa, so the sort can change along the series. A product can fall back until its by-product leaves, or until a further step uses it up, which is assumed to take a second. An H atom that splits off an arriving molecule on a metal is assumed not to return. The layer is one packing in a small periodic cell, on an ideal slab, and a missing molecule repeats in every cell. A real layer has a range of gaps, and boundaries and dirt, and can spread aside to make room. A co-reactant can also change it, as by hydrolysing a silane's remaining ligands. So these numbers don't say whether a real film grows. No barrier in a layer has been checked against a measurement. Forty cases on layers were searched again, from another seed and with twice the effort. In r²SCAN+rVV10, 76 bound states moved by 0.06 eV on average (5% of the binding), and three were lower by 0.2 to 0.9 eV. 126 reactions' tops moved by 0.15 eV (13% of their mean distance from the gas's level): 12 were lower by 0.2 to 1.3 eV, and 14 higher by 0.2 to 1.0. So the fastest rate at 250 °C moved over a hundredfold on 17 of 75 faces. Both searches share their potentials and their rules for sites, and can miss the same path. These are calculated steps on ideal slabs, and no forecast of whether or where a film grows, even where the methods agree. A rule that we built on such steps called 22 of 50 published cases of selective deposition rightly (44%), where always saying “no selectivity” gets 25."], "members": [{"member": "Cu₂O(100) with 5.6 bridging OH per nm² (a model of copper's native oxide)", "r²SCAN+rVV10": -0.53, "rev-vdW-DF2": -0.42, "optB88-vdW": -0.66, "HSE06-D3(BJ)": -0.49}, {"member": "amorphous MoO₃ with 4.1 OH per nm² (a model of molybdenum's native oxide)", "r²SCAN+rVV10": -0.54, "rev-vdW-DF2": -0.47, "optB88-vdW": -0.71, "HSE06-D3(BJ)": -0.56}, {"member": "amorphous TiO₂ with 4.1 OH per nm²", "r²SCAN+rVV10": -0.49, "rev-vdW-DF2": -0.39, "optB88-vdW": -0.66, "HSE06-D3(BJ)": -0.51}, {"member": "amorphous WO₃ with 4.1 OH per nm² (a model of tungsten's native oxide)", "r²SCAN+rVV10": -0.69, "rev-vdW-DF2": -0.58, "optB88-vdW": -0.88, "HSE06-D3(BJ)": -0.69}, {"member": "bare C54-TiSi₂(001)", "r²SCAN+rVV10": -0.43, "rev-vdW-DF2": -0.32, "optB88-vdW": -0.53}, {"member": "bare Co(0001)", "r²SCAN+rVV10": -0.51, "rev-vdW-DF2": -0.41, "optB88-vdW": -0.62}, {"member": "bare Cu(111)", "r²SCAN+rVV10": -0.49, "rev-vdW-DF2": -0.37}, {"member": "bare Mo(110)", "r²SCAN+rVV10": -0.5, "rev-vdW-DF2": -0.43, "optB88-vdW": -0.62}, {"member": "bare Pt(111)", "r²SCAN+rVV10": -0.65, "rev-vdW-DF2": -0.54, "optB88-vdW": -0.78}, {"member": "bare Ru(0001)", "r²SCAN+rVV10": -0.45, "rev-vdW-DF2": -0.34, "optB88-vdW": -0.52}, {"member": "bare TiN(100)", "r²SCAN+rVV10": -0.59, "rev-vdW-DF2": -0.39, "optB88-vdW": -0.66}, {"member": "bare W(110)", "r²SCAN+rVV10": -0.5, "rev-vdW-DF2": -0.41, "optB88-vdW": -0.6}, {"member": "hydroxylated monoclinic ZrO₂(-111), with 4.5 bridging OH per nm²", "r²SCAN+rVV10": -0.47, "rev-vdW-DF2": -0.37, "optB88-vdW": -0.62, "HSE06-D3(BJ)": -0.43, "ωB97M-V": -0.52}, {"member": "wurtzite CoO(0001) with 5.7 bridging OH per nm² (a model of cobalt's native oxide)", "note": "On the cobalt oxide, rev-vdW-DF2 and optB88-vdW nearly close the slab's gap (to 0.1 and 0.2 eV, against 0.9 in r²SCAN+rVV10 and 2.6 in HSE06-D3(BJ)), so their values there deserve less trust. For two layers' loss by heat they put the products 0.4 to 1.1 eV (18 to 36%) below r²SCAN+rVV10's, where HSE06-D3(BJ) put them 0.3 eV above.", "r²SCAN+rVV10": -0.4, "rev-vdW-DF2": -0.31, "optB88-vdW": -0.51, "HSE06-D3(BJ)": -0.37}]}, {"quantity": "the energy of the fastest reaction's top on the full layer, from the reactants, in eV"}, {"quantity": "the whole precursor's adsorption energy on the layer with one molecule missing, in eV", "methods_and_checks": ["Plane-wave PAW DFT on slabs in the DFT code. Learned potentials proposed the structures, r²SCAN+rVV10 converged them, and any other method is a single point on those. Energies have no zero-point terms. Each member has the fastest of its searched reactions, by transition-state theory at 250 °C and 10 Pa, so the sort can change along the series. A product can fall back until its by-product leaves, or until a further step uses it up, which is assumed to take a second. An H atom that splits off an arriving molecule on a metal is assumed not to return. The layer is one packing in a small periodic cell, on an ideal slab, and a missing molecule repeats in every cell. A real layer has a range of gaps, and boundaries and dirt, and can spread aside to make room. A co-reactant can also change it, as by hydrolysing a silane's remaining ligands. So these numbers don't say whether a real film grows. No barrier in a layer has been checked against a measurement. Forty cases on layers were searched again, from another seed and with twice the effort. In r²SCAN+rVV10, 76 bound states moved by 0.06 eV on average (5% of the binding), and three were lower by 0.2 to 0.9 eV. 126 reactions' tops moved by 0.15 eV (13% of their mean distance from the gas's level): 12 were lower by 0.2 to 1.3 eV, and 14 higher by 0.2 to 1.0. So the fastest rate at 250 °C moved over a hundredfold on 17 of 75 faces. Both searches share their potentials and their rules for sites, and can miss the same path. These are calculated steps on ideal slabs, and no forecast of whether or where a film grows, even where the methods agree. A rule that we built on such steps called 22 of 50 published cases of selective deposition rightly (44%), where always saying “no selectivity” gets 25."], "members": [{"member": "Cu₂O(100) with 5.6 bridging OH per nm² (a model of copper's native oxide)", "r²SCAN+rVV10": -0.83, "rev-vdW-DF2": -0.66, "optB88-vdW": -1.01, "HSE06-D3(BJ)": -0.9}, {"member": "amorphous MoO₃ with 4.1 OH per nm² (a model of molybdenum's native oxide)", "r²SCAN+rVV10": -0.79, "rev-vdW-DF2": -0.71, "optB88-vdW": -1.05, "HSE06-D3(BJ)": -0.82}, {"member": "amorphous TiO₂ with 4.1 OH per nm²", "r²SCAN+rVV10": -0.72, "rev-vdW-DF2": -0.57, "optB88-vdW": -0.9, "HSE06-D3(BJ)": -0.74, "ωB97M-V": -0.78}, {"member": "amorphous WO₃ with 4.1 OH per nm² (a model of tungsten's native oxide)", "r²SCAN+rVV10": -0.73, "rev-vdW-DF2": -0.59, "optB88-vdW": -0.9, "HSE06-D3(BJ)": -0.74}, {"member": "bare C54-TiSi₂(001)", "r²SCAN+rVV10": -1.05, "rev-vdW-DF2": -0.91, "optB88-vdW": -1.12}, {"member": "bare Co(0001)", "r²SCAN+rVV10": -0.82, "rev-vdW-DF2": -0.74, "optB88-vdW": -0.71}, {"member": "bare Cu(111)", "r²SCAN+rVV10": -0.53, "rev-vdW-DF2": 0.03, "optB88-vdW": -0.08}, {"member": "bare Mo(110)", "r²SCAN+rVV10": -1.75, "rev-vdW-DF2": -1.26, "optB88-vdW": -1.24}, {"member": "bare Pt(111)", "note": "It binds more strongly beyond a barrier to its entry.", "r²SCAN+rVV10": -0.68, "rev-vdW-DF2": -0.09, "optB88-vdW": -0.15}, {"member": "bare Ru(0001)", "r²SCAN+rVV10": -0.55, "rev-vdW-DF2": -0.39}, {"member": "bare TiN(100)", "r²SCAN+rVV10": -0.86, "rev-vdW-DF2": -0.69, "optB88-vdW": -0.98}, {"member": "bare W(110)", "r²SCAN+rVV10": -1.06, "rev-vdW-DF2": -0.76, "optB88-vdW": -0.84}, {"member": "hydroxylated monoclinic ZrO₂(-111), with 4.5 bridging OH per nm²", "r²SCAN+rVV10": -0.67, "rev-vdW-DF2": -0.38, "optB88-vdW": -0.76, "HSE06-D3(BJ)": -0.57}, {"member": "wurtzite CoO(0001) with 5.7 bridging OH per nm² (a model of cobalt's native oxide)", "note": "On the cobalt oxide, rev-vdW-DF2 and optB88-vdW nearly close the slab's gap (to 0.1 and 0.2 eV, against 0.9 in r²SCAN+rVV10 and 2.6 in HSE06-D3(BJ)), so their values there deserve less trust. For two layers' loss by heat they put the products 0.4 to 1.1 eV (18 to 36%) below r²SCAN+rVV10's, where HSE06-D3(BJ) put them 0.3 eV above.", "r²SCAN+rVV10": -0.7, "rev-vdW-DF2": -0.47, "optB88-vdW": -0.8, "HSE06-D3(BJ)": -0.68}]}, {"quantity": "the energy of the fastest reaction's top on the layer with one molecule missing, from the reactants, in eV"}]}